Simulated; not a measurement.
{"material": "P6₃/mmc LiO(10-10) on Cmc2₁ Rb₂S₃(110)", "family": "junctions of semiconductors and insulators", "design": {"substrate": "Rb2S3", "film": "LiO", "fit": 1}, "method": "One abrupt interface between two stoichiometric slabs in vacuum, at 0 K, with the film strained to the substrate. Indices are on the axes of each space group's standard setting. Each crystal was relaxed beforehand in r²SCAN+rVV10 in VASP. The learned potential PET-MAD ranked its faces and endings, and with D3 chose the arrangement, and but for magnetic metals and some other magnets set the film's thinning and inner displacements and each slab's far face, which DFT holds as they are. r²SCAN+rVV10 in our DFT code (PAW, 480 eV, dipole correction) relaxed up to 6 Å on each side of the interface, and the same atoms of each slab alone, for up to three pairs of endings. The values are those of the pair with the highest work of separation less the cost of its two cuts, which is the potential's less what the bare slabs gain in DFT. Band edges are those of the unstrained bulk crystals in HSE06, plus any spin–orbit shift from r²SCAN in VASP, lined up by the atoms' potentials in each slab's middle, and followed to the interface along any field there.", "check_against_measurements": {"summary": "The valence offsets were compared with published measurements on 103 pairs, whatever face was measured, and the conduction offsets on 40, many of them derived from measured gaps. They were 0.91 and 0.93 eV off (root mean square). Half of the valence offsets were within 0.38 eV, but 19 missed by over 1 eV, and the worst by 3.9 eV. Sorted afterwards, those with a face that is said to be made neutral by a partly filled plane, or with a warning of a field, did no better than predicting no change, and those with a gap of over 6 eV were about 1.2 eV off. The work and the dipole are unchecked. About a fifth of the library was added after this comparison: most of its magnets, ordered alloys and semimetals, every crystal of over 24 atoms, and those with Pr, Nd or a noble gas.", "properties": {"valence offset": {"bar": "missed, with a mean error in a change of 0.92 eV, against a bar of 0.35 and 1.76 for predicting no change", "least_change_taken_as_resolved": "0.95 eV"}, "conduction offset": {"bar": "missed, with a mean error in a change of 0.70 eV, against a bar of 0.35 and 1.42 for predicting no change", "least_change_taken_as_resolved": "0.95 eV"}}}, "warnings": ["Nothing tests how far the two crystals would react in time, or whether this interface could be grown. Other faces, endings or oxygen contents can give very different values."], "substrate": {"formula": "Rb2S3", "space_group": "Cmc2_1", "lattice_lengths_A": [7.463, 10.368, 7.638], "face": "(110)", "cells_in_the_ending": 1, "outer_planes_before_relaxing": "RbS, S at 1.3 Å, RbS at 2.1 Å, RbS at 3.1 Å", "on_the_relaxed_bare_face": "each element's outermost atom lies at a depth of 0.0 Å for S and 0.0 Å for Rb", "hse06_gap_eV": 2.4, "r2scan_rvv10_gap_without_spin_orbit_coupling_eV": 1.59, "spin_orbit_coupling_included": true, "bare_ionisation_energy_eV": 4.1, "bare_electron_affinity_eV": 1.7}, "film": {"formula": "LiO", "space_group": "P6_3/mmc", "lattice_lengths_A": [3.1, 3.1, 7.562], "face": "(10-10)", "cells_in_the_ending": 1, "outer_planes_before_relaxing": "Li, O₂ at 0.9 Å, Li₂ at 1.8 Å, LiO₂ at 2.7 Å", "on_the_relaxed_bare_face": "each element's outermost atom lies at a depth of 0.0 Å for Li and 0.7 Å for O", "note": "The lattice lengths are the unstrained crystal's, and the bare levels the strained film's.", "hse06_gap_eV": 4.36, "r2scan_rvv10_gap_without_spin_orbit_coupling_eV": 2.72, "spin_orbit_coupling_included": false, "bare_ionisation_energy_eV": 5.0, "bare_electron_affinity_eV": 0.64}, "fit": "2 cells of LiO(10-10) on 1 of Rb₂S₃(110), with [1-210] along [1-10], in 48.8 Å² and 126 atoms; the film is strained by +3.0% and +1.0% in the plane and −0.8% along its normal", "values": {"valence_offset_eV": -1.01, "conduction_offset_eV": 0.96, "work_of_separation_J_per_m2": 0.44, "shortest_distance_across_A": 2.65, "interface_dipole_eV": -0.1, "alignment": "straddling (type I), with the lower conduction edge in Rb₂S₃ and the higher valence edge in Rb₂S₃"}, "standard_errors": {}, "definitions": {"valence_offset_eV": "The film's valence edge less the substrate's.", "conduction_offset_eV": "The film's conduction edge less the substrate's.", "work_of_separation_J_per_m2": "The energy to part the interface into two relaxed slabs, with the film still strained.", "shortest_distance_across_A": "The shortest distance between an atom of the substrate and one of the film.", "interface_dipole_eV": "How far joining raises the film's levels against the substrate's, from where a common vacuum level puts them."}, "search": ["the learned potential PET-MAD, with D3's dispersion, relaxed 32 placings, and has a work of separation of 0.52 J/m² for this one", "Rb₂S₃ ends, before relaxing and in one cell of its face, in RbS, S at 1.3 Å, RbS at 2.1 Å, RbS at 3.1 Å", "LiO ends, before relaxing and in one cell of its face, in Li, O₂ at 0.9 Å, Li₂ at 1.8 Å, LiO₂ at 2.7 Å"], "other_endings": [], "bonding": "shortest distance across 2.65 Å (Li–S, the film's atom first); contacts within 1.17 times their covalent radii and 0.7 Å of both atoms' shortest: Li–S 4.1 per nm² at 2.65–2.70 Å, O–Rb 8.2 per nm² at 2.90–3.18 Å, Li–Rb 8.2 per nm² at 3.07–3.38 Å", "structure": {"cell_A": [[6.388, 0.0, 0.0], [0.0, 7.638, 0.0], [0.0, 0.0, 48.0]], "symbols": "Rb S S Rb S S Rb S S Rb Rb S S Rb S S Rb S S Rb Rb S S Rb S S Rb S S Rb Li O O Li Li Li O O Li O O Li Li Li O O Li O O Li Li Li O O Li O O Li Li Li O O Li O O Li Li Li O O Li O O Li Li O O Li Li O O Li Li Li O O Li O O Li Li Li O O Li O O Li Li Li O O Li O O Li Li Li O O Li O O Li Li Li O O Li O O Li Li O O Li", "substrate_atoms": 30, "positions_from_the_learned_potential_A": [[0.75, 0.17, 7.04], [3.95, 0.98, 7.01], [2.84, 2.27, 8.2], [3.65, 5.79, 8.83], [0.47, 5.08, 9.06], [2.24, 1.22, 9.9], [5.45, 2.1, 10.04], [6.28, 6.23, 10.71], [4.93, 5.06, 11.8], [1.73, 3.84, 12.07], [2.93, 0.02, 12.94], [6.15, 1.25, 13.19], [4.81, 2.42, 14.29], [5.66, 5.95, 14.9], [2.49, 5.07, 15.16], [4.2, 1.25, 15.91], [1.03, 2.13, 16.17], [1.88, 6.24, 16.78], [0.54, 5.07, 17.87], [3.76, 3.84, 18.13], [4.95, 0.05, 18.99], [1.77, 1.25, 19.28], [0.43, 2.4, 20.4], [1.21, 5.93, 20.99], [4.44, 5.11, 21.14], [6.22, 1.25, 22.04], [3.06, 2.2, 22.24], [3.77, 6.23, 22.78], [2.83, 4.92, 24.08], [5.97, 4.24, 24.15], [5.57, 4.48, 40.99], [3.97, 5.25, 40.32], [3.97, 3.71, 40.31], [5.55, 2.54, 39.33], [5.55, 6.43, 39.34], [0.77, 4.48, 38.53], [0.77, 7.54, 38.58], [0.77, 1.43, 38.58], [5.56, 0.66, 37.71], [5.56, 5.25, 37.69], [5.56, 3.72, 37.68], [0.77, 2.55, 36.79], [0.76, 6.42, 36.79], [5.56, 4.49, 35.92], [5.56, 7.54, 35.9], [5.56, 1.43, 35.9], [3.96, 0.67, 35.03], [3.96, 5.25, 35.05], [3.96, 3.72, 35.05], [5.56, 2.57, 34.14], [5.56, 6.4, 34.14], [0.77, 4.49, 33.26], [0.77, 7.54, 33.24], [0.77, 1.43, 33.23], [5.56, 0.67, 32.36], [5.56, 5.25, 32.39], [5.56, 3.72, 32.38], [0.77, 2.57, 31.47], [0.77, 6.4, 31.48], [5.56, 4.49, 30.59], [5.56, 7.54, 30.57], [5.56, 1.43, 30.57], [3.96, 0.66, 29.72], [3.97, 5.25, 29.73], [3.96, 3.72, 29.72], [5.55, 2.58, 28.83], [5.55, 6.4, 28.83], [0.72, 4.51, 27.89], [0.81, 7.54, 27.95], [0.81, 1.42, 27.96], [5.58, 0.65, 27.09], [5.53, 5.25, 26.94], [5.54, 3.72, 26.97], [3.88, 2.63, 26.31], [3.8, 6.23, 26.21], [5.76, 7.59, 25.32], [5.71, 1.48, 25.35], [4.15, 0.61, 24.67], [2.38, 4.48, 40.99], [0.78, 5.25, 40.32], [0.78, 3.71, 40.31], [2.36, 2.54, 39.33], [2.36, 6.43, 39.34], [3.96, 4.48, 38.53], [3.96, 7.54, 38.58], [3.96, 1.43, 38.58], [2.37, 0.66, 37.71], [2.37, 5.25, 37.69], [2.37, 3.72, 37.68], [3.96, 2.55, 36.79], [3.96, 6.42, 36.79], [2.36, 4.49, 35.92], [2.36, 7.54, 35.9], [2.37, 1.43, 35.9], [0.77, 0.67, 35.03], [0.77, 5.25, 35.05], [0.77, 3.72, 35.05], [2.36, 2.57, 34.14], [2.37, 6.4, 34.14], [3.96, 4.49, 33.26], [3.96, 7.54, 33.24], [3.96, 1.43, 33.23], [2.36, 0.67, 32.36], [2.36, 5.25, 32.39], [2.37, 3.72, 32.38], [3.96, 2.57, 31.47], [3.96, 6.4, 31.48], [2.36, 4.49, 30.59], [2.36, 7.54, 30.57], [2.37, 1.43, 30.57], [0.77, 0.66, 29.73], [0.75, 5.25, 29.72], [0.76, 3.72, 29.71], [2.35, 2.61, 28.84], [2.35, 6.36, 28.86], [3.96, 4.5, 27.92], [3.99, 7.54, 27.93], [3.99, 1.43, 27.94], [2.42, 0.67, 27.09], [2.33, 5.27, 27.15], [2.34, 3.75, 27.06], [0.85, 2.49, 26.35], [0.86, 6.49, 26.27], [2.45, 0.03, 25.27], [2.46, 1.57, 25.29], [0.87, 0.74, 24.41]], "relaxed_positions_A": [[0.75, 0.17, 7.04], [3.95, 0.98, 7.01], [2.84, 2.27, 8.2], [3.65, 5.79, 8.83], [0.47, 5.08, 9.06], [2.24, 1.22, 9.9], [5.45, 2.1, 10.04], [6.28, 6.23, 10.71], [4.93, 5.06, 11.8], [1.73, 3.84, 12.07], [2.93, 0.02, 12.94], [6.15, 1.25, 13.19], [4.81, 2.42, 14.29], [5.66, 5.95, 14.9], [2.49, 5.07, 15.16], [4.2, 1.25, 15.91], [1.03, 2.13, 16.17], [1.88, 6.24, 16.78], [0.54, 5.07, 17.87], [3.76, 3.84, 18.13], [4.96, 0.05, 18.98], [1.77, 1.24, 19.28], [0.44, 2.41, 20.4], [1.21, 5.93, 20.99], [4.43, 5.1, 21.1], [6.22, 1.24, 22.02], [3.06, 2.2, 22.23], [3.8, 6.21, 22.75], [2.83, 4.91, 24.05], [5.98, 4.21, 24.14], [5.58, 4.48, 41.02], [3.98, 5.25, 40.34], [3.98, 3.71, 40.34], [5.56, 2.54, 39.35], [5.56, 6.43, 39.36], [0.78, 4.48, 38.56], [0.77, 7.54, 38.61], [0.77, 1.43, 38.61], [5.56, 0.66, 37.74], [5.57, 5.25, 37.71], [5.57, 3.72, 37.71], [0.77, 2.55, 36.81], [0.77, 6.42, 36.82], [5.56, 4.49, 35.94], [5.56, 7.54, 35.92], [5.56, 1.43, 35.92], [3.97, 0.67, 35.05], [3.97, 5.25, 35.07], [3.97, 3.72, 35.07], [5.56, 2.57, 34.16], [5.56, 6.4, 34.17], [0.77, 4.49, 33.28], [0.77, 7.54, 33.26], [0.77, 1.43, 33.26], [5.56, 0.67, 32.39], [5.56, 5.25, 32.41], [5.56, 3.72, 32.41], [0.77, 2.57, 31.5], [0.77, 6.4, 31.5], [5.56, 4.49, 30.62], [5.56, 7.54, 30.6], [5.56, 1.43, 30.59], [3.96, 0.66, 29.73], [3.98, 5.25, 29.74], [3.97, 3.72, 29.73], [5.56, 2.57, 28.84], [5.55, 6.4, 28.83], [0.73, 4.51, 27.91], [0.82, 7.54, 27.96], [0.81, 1.43, 27.98], [5.58, 0.65, 27.09], [5.54, 5.25, 26.94], [5.55, 3.72, 26.97], [3.89, 2.65, 26.3], [3.82, 6.22, 26.19], [5.75, 7.59, 25.31], [5.69, 1.49, 25.35], [4.14, 0.61, 24.65], [2.38, 4.48, 41.02], [0.78, 5.25, 40.34], [0.78, 3.71, 40.34], [2.37, 2.54, 39.35], [2.36, 6.43, 39.36], [3.97, 4.48, 38.56], [3.97, 7.54, 38.61], [3.97, 1.43, 38.61], [2.37, 0.66, 37.74], [2.37, 5.25, 37.71], [2.37, 3.72, 37.71], [3.97, 2.55, 36.81], [3.96, 6.42, 36.82], [2.37, 4.49, 35.94], [2.37, 7.54, 35.92], [2.37, 1.43, 35.92], [0.77, 0.67, 35.05], [0.77, 5.25, 35.07], [0.77, 3.72, 35.07], [2.37, 2.57, 34.16], [2.37, 6.4, 34.17], [3.97, 4.49, 33.28], [3.97, 7.54, 33.26], [3.97, 1.43, 33.26], [2.37, 0.67, 32.39], [2.37, 5.25, 32.41], [2.37, 3.72, 32.41], [3.97, 2.57, 31.5], [3.97, 6.4, 31.5], [2.37, 4.49, 30.62], [2.37, 7.54, 30.6], [2.37, 1.43, 30.59], [0.78, 0.66, 29.74], [0.75, 5.25, 29.74], [0.76, 3.72, 29.73], [2.36, 2.6, 28.85], [2.36, 6.37, 28.86], [3.97, 4.5, 27.93], [3.99, 7.54, 27.94], [3.99, 1.43, 27.96], [2.43, 0.67, 27.08], [2.33, 5.27, 27.16], [2.34, 3.76, 27.07], [0.86, 2.51, 26.36], [0.86, 6.48, 26.27], [2.45, 0.03, 25.24], [2.46, 1.57, 25.29], [0.86, 0.74, 24.42]], "largest_force_eV_per_A": 0.022}, "run_times": ["structure search with the learned potential PET-MAD and D3 (126 atoms): 254 s on 16 vCPUs (AMD EPYC).", "r²SCAN+rVV10 potentials and edges of a bulk crystal in our DFT code, 2 runs (8 to 10 atoms): 4 to 9 s each on 16 vCPUs (AMD EPYC).", "HSE06 band edges of a bulk crystal in our DFT code, 2 runs (8 to 10 atoms): 3 to 13 s each on 16 vCPUs (AMD EPYC).", "r²SCAN+rVV10 relaxation of a slab in our DFT code, 3 runs (30 to 126 atoms): 45 to 123 s each on 16 vCPUs (Intel Xeon).", "r²SCAN+rVV10 single point of a slab in our DFT code, 3 runs (30 to 126 atoms): 26 to 129 s each on 16 vCPUs (Intel Xeon)."]}